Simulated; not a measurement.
{"material": "P4/nmm BaHCl(001) on I-42d CuGaTe₂(110)", "family": "junctions of semiconductors and insulators", "design": {"substrate": "CuGaTe2", "film": "BaHCl", "fit": 1}, "method": "One abrupt interface between two stoichiometric slabs in vacuum, at 0 K, with the film strained to the substrate. Indices are on the axes of each space group's standard setting. Each crystal was relaxed beforehand in r²SCAN+rVV10 in VASP. The learned potential PET-MAD ranked its faces and endings, and with D3 chose the arrangement, and but for magnetic metals and some other magnets set the film's thinning and inner displacements and each slab's far face, which DFT holds as they are. r²SCAN+rVV10 in our DFT code (PAW, 480 eV, dipole correction) relaxed up to 6 Å on each side of the interface, and the same atoms of each slab alone, for up to three pairs of endings. The values are those of the pair with the highest work of separation less the cost of its two cuts, which is the potential's less what the bare slabs gain in DFT. Band edges are those of the unstrained bulk crystals in HSE06, plus any spin–orbit shift from r²SCAN in VASP, lined up by the atoms' potentials in each slab's middle, and followed to the interface along any field there.", "check_against_measurements": {"summary": "The valence offsets were compared with published measurements on 103 pairs, whatever face was measured, and the conduction offsets on 40, many of them derived from measured gaps. They were 0.91 and 0.93 eV off (root mean square). Half of the valence offsets were within 0.38 eV, but 19 missed by over 1 eV, and the worst by 3.9 eV. Sorted afterwards, those with a face that is said to be made neutral by a partly filled plane, or with a warning of a field, did no better than predicting no change, and those with a gap of over 6 eV were about 1.2 eV off. The work and the dipole are unchecked. About a fifth of the library was added after this comparison: most of its magnets, ordered alloys and semimetals, every crystal of over 24 atoms, and those with Pr, Nd or a noble gas.", "properties": {"valence offset": {"bar": "missed, with a mean error in a change of 0.92 eV, against a bar of 0.35 and 1.76 for predicting no change", "least_change_taken_as_resolved": "0.95 eV"}, "conduction offset": {"bar": "missed, with a mean error in a change of 0.70 eV, against a bar of 0.35 and 1.42 for predicting no change", "least_change_taken_as_resolved": "0.95 eV"}}}, "known_limit": "Our DFT code often warns that a k-mesh, which is shifted off Γ, lacks the crystal's symmetry. For 107 bulk crystals with that warning, the HSE06 gaps were within 0.1 eV of VASP's. Its effect on the slabs is untested.", "warnings": ["Nothing tests how far the two crystals would react in time, or whether this interface could be grown. Other faces, endings or oxygen contents can give very different values."], "substrate": {"formula": "CuGaTe2", "space_group": "I-42d", "lattice_lengths_A": [6.003, 6.003, 11.971], "face": "(110)", "cells_in_the_ending": 1, "outer_planes_before_relaxing": "CuGaTe₂, CuGaTe₂ at 2.2 Å", "on_the_relaxed_bare_face": "each element's outermost atom lies at a depth of 0.0 Å for Te, 0.9 Å for Ga and 0.9 Å for Cu", "hse06_gap_eV": 1.2, "r2scan_rvv10_gap_without_spin_orbit_coupling_eV": 0.78, "spin_orbit_coupling_included": true, "bare_ionisation_energy_eV": 4.98, "bare_electron_affinity_eV": 3.78}, "film": {"formula": "BaHCl", "space_group": "P4/nmm", "lattice_lengths_A": [4.369, 4.369, 7.188], "face": "(001)", "cells_in_the_ending": 1, "outer_planes_before_relaxing": "Cl, Ba at 1.0 Å, H₂ at 2.5 Å", "on_the_relaxed_bare_face": "each element's outermost atom lies at a depth of 0.0 Å for Cl, 1.1 Å for Ba and 2.5 Å for H", "note": "The lattice lengths are the unstrained crystal's, and the bare levels the strained film's.", "hse06_gap_eV": 4.43, "r2scan_rvv10_gap_without_spin_orbit_coupling_eV": 3.65, "spin_orbit_coupling_included": true, "bare_ionisation_energy_eV": 6.48, "bare_electron_affinity_eV": 2.05}, "fit": "8 cells of BaHCl(001) on 3 of CuGaTe₂(110), with [1-10] along [001], in 152.4 Å² and 276 atoms; the film is strained by +3.0% and −3.1% in the plane and +0.3% along its normal", "values": {"valence_offset_eV": -1.42, "conduction_offset_eV": 1.81, "work_of_separation_J_per_m2": 0.17, "shortest_distance_across_A": 3.47, "interface_dipole_eV": 0.08, "alignment": "straddling (type I), with the lower conduction edge in CuGaTe₂ and the higher valence edge in CuGaTe₂"}, "standard_errors": {}, "definitions": {"valence_offset_eV": "The film's valence edge less the substrate's.", "conduction_offset_eV": "The film's conduction edge less the substrate's.", "work_of_separation_J_per_m2": "The energy to part the interface into two relaxed slabs, with the film still strained.", "shortest_distance_across_A": "The shortest distance between an atom of the substrate and one of the film.", "interface_dipole_eV": "How far joining raises the film's levels against the substrate's, from where a common vacuum level puts them."}, "search": ["the learned potential PET-MAD, with D3's dispersion, relaxed 32 placings, and has a work of separation of 0.23 J/m² for this one", "CuGaTe₂ ends, before relaxing and in one cell of its face, in CuGaTe₂, CuGaTe₂ at 2.2 Å", "BaHCl ends, before relaxing and in one cell of its face, in Cl, Ba at 1.0 Å, H₂ at 2.5 Å"], "other_endings": [], "bonding": "shortest distance across 3.47 Å (Cl–Te, the film's atom first); contacts within 1.17 times their covalent radii and 0.7 Å of both atoms' shortest: Ba–Te 0.7 per nm² at 4.06 Å", "structure": {"cell_A": [[-9.765, 6.925, 0.0], [-2.484, -13.85, 0.0], [0.0, 0.0, 57.6]], "symbols": "Te Cu Ga Te Te Cu Ga Te Te Cu Ga Te Te Cu Ga Te Te Cu Ga Te Te Cu Ga Te Te Cu Ga Te Te Cu Ga Te Te Cu Ga Te Te Cu Ga Te Te Cu Ga Te Te Cu Ga Te Te Cu Ga Te Te Cu Ga Te Te Cu Ga Te Te Cu Ga Te Te Cu Ga Te Te Cu Ga Te Te Cu Ga Te Te Cu Ga Te Te Cu Ga Te Te Cu Ga Te Te Cu Ga Te Te Cu Ga Te Te Cu Ga Te Te Cu Ga Te Te Cu Ga Te Te Cu Ga Te Te Cu Ga Te Te Cu Ga Te Te Cu Ga Te Te Cu Ga Te Te Cu Ga Te Cl Ba H H Ba Cl Cl Ba H H Ba Cl Cl Ba H H Ba Cl Cl Ba H H Ba Cl Cl Ba H H Ba Cl Cl Ba H H Ba Cl Cl Ba H H Ba Cl Cl Ba H H Ba Cl Cl Ba H H Ba Cl Cl Ba H H Ba Cl Cl Ba H H Ba Cl Cl Ba H H Ba Cl Cl Ba H H Ba Cl Cl Ba H H Ba Cl Cl Ba H H Ba Cl Cl Ba H H Ba Cl Cl Ba H H Ba Cl Cl Ba H H Ba Cl Cl Ba H H Ba Cl Cl Ba H H Ba Cl Cl Ba H H Ba Cl Cl Ba H H Ba Cl Cl Ba H H Ba Cl Cl Ba H H Ba Cl", "substrate_atoms": 132, "positions_from_the_learned_potential_A": [[-5.0, -4.22, 7.03], [-2.81, -3.1, 7.72], [-5.39, -6.72, 7.69], [-2.57, -0.82, 6.75], [-1.25, -4.41, 9.2], [-3.48, -0.09, 9.04], [-8.58, 3.53, 9.23], [-6.01, -0.78, 9.29], [-2.42, -0.84, 11.28], [-4.91, -6.91, 11.34], [-2.45, -3.48, 11.34], [-4.94, -4.35, 11.39], [-6.15, -0.91, 13.42], [-6.12, -3.46, 13.47], [-11.01, 0.0, 13.47], [-1.21, -4.29, 13.51], [-4.88, -4.29, 15.54], [-2.46, -3.46, 15.59], [-4.91, -6.92, 15.59], [-2.48, -0.91, 15.64], [-1.26, -4.37, 17.66], [-11.01, 0.0, 17.71], [-6.12, -3.46, 17.71], [-6.09, -0.83, 17.76], [-2.42, -0.83, 19.78], [-4.91, -6.92, 19.83], [-2.46, -3.46, 19.83], [-4.93, -4.37, 19.88], [-6.15, -0.91, 21.91], [-6.12, -3.46, 21.96], [-11.01, 0.0, 21.96], [-1.21, -4.29, 22.0], [-4.91, -4.27, 24.05], [-2.47, -3.47, 24.07], [-4.9, -6.91, 24.07], [-2.45, -0.91, 24.13], [-1.28, -4.45, 26.13], [-3.55, -0.26, 26.37], [-6.21, -3.42, 26.2], [-6.09, -0.8, 26.27], [-2.42, -0.76, 28.63], [-5.33, -6.66, 27.8], [-2.83, -3.05, 27.65], [-5.05, -4.21, 28.42], [-7.43, 2.7, 7.03], [-7.72, -10.03, 7.72], [-7.82, 0.21, 7.69], [-7.49, -7.74, 6.75], [-3.68, 2.52, 9.2], [-8.39, -7.01, 9.04], [-3.73, -10.32, 9.23], [-10.92, -7.7, 9.29], [-7.33, -7.77, 11.28], [-7.34, 0.01, 11.34], [-4.88, 3.44, 11.34], [-7.37, 2.58, 11.39], [-8.57, 6.02, 13.42], [-8.55, 3.46, 13.47], [-3.67, 0.0, 13.47], [-6.12, -11.21, 13.51], [-7.3, 2.64, 15.54], [-7.37, -10.39, 15.59], [-7.34, 0.0, 15.59], [-7.39, -7.83, 15.64], [-3.69, 2.56, 17.66], [-3.67, 0.0, 17.71], [-8.55, 3.46, 17.71], [-11.0, -7.75, 17.76], [-7.33, -7.75, 19.78], [-7.34, 0.0, 19.83], [-7.37, -10.39, 19.83], [-7.36, 2.56, 19.88], [-8.57, 6.02, 21.91], [-8.55, 3.46, 21.96], [-3.67, 0.0, 21.96], [-6.12, -11.21, 22.0], [-7.31, 2.64, 24.03], [-4.88, 3.46, 24.1], [-7.32, 0.01, 24.08], [-7.37, -7.82, 24.15], [-3.65, 2.38, 26.09], [-8.39, -7.07, 26.39], [-8.6, 3.46, 26.19], [-10.9, -7.76, 26.21], [-7.4, -7.76, 28.67], [-7.75, 0.28, 27.82], [-7.63, -10.05, 27.63], [-7.38, 2.73, 28.42], [-2.57, -11.15, 7.03], [-10.15, -3.1, 7.72], [-0.48, 0.21, 7.69], [-9.91, -0.82, 6.75], [-8.59, -4.41, 9.2], [-10.82, -0.09, 9.04], [-6.15, -3.4, 9.23], [-3.58, -7.7, 9.29], [-9.76, -0.84, 11.28], [-2.48, -13.84, 11.34], [-9.79, -3.48, 11.34], [-2.52, -11.27, 11.39], [-3.72, -7.83, 13.42], [-3.7, -10.39, 13.47], [-8.58, -6.92, 13.47], [-8.54, -4.29, 13.51], [-2.45, -11.21, 15.54], [-9.79, -3.46, 15.59], [0.0, 0.0, 15.59], [-9.81, -0.91, 15.64], [-8.6, -4.37, 17.66], [-8.58, -6.92, 17.71], [-3.7, -10.39, 17.71], [-3.66, -7.75, 17.76], [-9.76, -0.83, 19.78], [0.0, 0.0, 19.83], [-9.79, -3.46, 19.83], [-2.5, -11.29, 19.88], [-3.72, -7.83, 21.91], [-3.7, -10.39, 21.96], [-8.58, -6.92, 21.96], [-8.54, -4.29, 22.0], [-2.44, -11.21, 24.01], [-9.79, -3.46, 24.09], [-12.21, -6.92, 24.08], [-9.8, -0.89, 24.15], [-8.63, -4.44, 26.17], [-10.94, -0.15, 26.33], [-3.74, -10.38, 26.15], [-3.67, -7.74, 26.24], [-9.93, -0.65, 28.62], [-0.34, 0.22, 27.69], [-10.15, -3.01, 27.72], [-2.58, -11.2, 28.37], [-5.99, -3.6, 50.85], [-8.43, -1.87, 49.8], [-6.29, -1.44, 48.3], [-8.13, -4.04, 48.31], [-5.99, -3.6, 46.81], [-8.43, -1.87, 45.81], [-5.99, -3.6, 43.62], [-8.43, -1.87, 42.6], [-6.29, -1.44, 41.11], [-8.12, -4.04, 41.11], [-5.98, -3.6, 39.61], [-8.43, -1.87, 38.6], [-5.99, -3.6, 36.41], [-8.42, -1.86, 35.37], [-6.29, -1.43, 33.98], [-8.12, -4.04, 33.99], [-5.95, -3.61, 32.45], [-8.37, -1.94, 31.65], [-10.27, -4.47, 50.85], [-2.95, -9.66, 49.8], [-10.57, -2.31, 48.3], [-2.65, -11.83, 48.31], [-10.27, -4.47, 46.81], [-2.94, -9.66, 45.81], [-10.27, -4.47, 43.62], [-2.94, -9.66, 42.6], [-10.57, -2.3, 41.11], [-2.64, -11.83, 41.11], [-10.27, -4.47, 39.61], [-2.94, -9.66, 38.6], [-10.27, -4.47, 36.41], [-2.96, -9.65, 35.35], [-10.57, -2.29, 33.96], [-2.67, -11.84, 33.94], [-10.27, -4.45, 32.49], [-2.95, -9.63, 31.63], [-10.87, -0.14, 50.85], [-3.55, -5.33, 49.8], [-1.41, -4.9, 48.3], [-3.24, -7.5, 48.31], [-10.87, -0.14, 46.81], [-3.54, -5.33, 45.81], [-10.87, -0.14, 43.62], [-3.54, -5.33, 42.6], [-1.4, -4.9, 41.11], [-3.24, -7.5, 41.11], [-10.87, -0.14, 39.61], [-3.54, -5.33, 38.6], [-10.87, -0.14, 36.41], [-3.53, -5.34, 35.37], [-1.41, -4.89, 33.92], [-3.26, -7.49, 33.91], [-10.86, -0.16, 32.39], [-3.5, -5.34, 31.49], [-5.39, -7.93, 50.85], [-7.83, -6.2, 49.8], [-5.69, -5.77, 48.3], [-7.53, -8.36, 48.31], [-5.39, -7.93, 46.81], [-7.83, -6.2, 45.81], [-5.39, -7.93, 43.62], [-7.83, -6.2, 42.6], [-5.69, -5.76, 41.11], [-7.52, -8.36, 41.11], [-5.38, -7.93, 39.61], [-7.83, -6.2, 38.6], [-5.39, -7.93, 36.41], [-7.82, -6.21, 35.34], [-5.66, -5.8, 33.93], [-7.53, -8.38, 33.85], [-5.4, -7.91, 32.34], [-7.82, -6.05, 31.63], [-7.19, 5.06, 50.85], [-9.63, 6.79, 49.8], [-9.97, -6.63, 48.3], [-9.33, 4.62, 48.31], [-7.19, 5.05, 46.81], [-9.63, 6.79, 45.81], [-7.18, 5.05, 43.62], [-9.63, 6.79, 42.6], [-9.97, -6.63, 41.11], [-9.32, 4.62, 41.11], [-7.18, 5.06, 39.61], [-9.63, 6.79, 38.6], [-7.18, 5.05, 36.41], [-9.62, 6.78, 35.37], [-9.97, -6.67, 33.91], [-9.31, 4.64, 33.87], [-7.16, 5.05, 32.27], [-12.04, -7.01, 31.45], [-2.3, 1.59, 50.85], [-4.74, 3.32, 49.8], [-5.09, -10.1, 48.3], [-4.44, 1.16, 48.31], [-2.3, 1.59, 46.81], [-4.74, 3.32, 45.81], [-2.3, 1.59, 43.62], [-4.74, 3.32, 42.6], [-5.09, -10.09, 41.11], [-4.44, 1.16, 41.11], [-2.3, 1.59, 39.61], [-4.74, 3.32, 38.6], [-2.3, 1.59, 36.41], [-4.75, 3.33, 35.35], [-5.11, -10.09, 33.89], [-4.44, 1.18, 33.92], [-2.29, 1.58, 32.38], [-4.74, 3.22, 31.41], [-6.59, 0.73, 50.85], [-9.03, 2.46, 49.8], [-6.89, 2.89, 48.3], [-8.73, 0.29, 48.31], [-6.59, 0.73, 46.81], [-9.03, 2.46, 45.81], [-6.58, 0.73, 43.62], [-9.03, 2.46, 42.6], [-6.89, 2.89, 41.11], [-8.72, 0.29, 41.11], [-6.58, 0.73, 39.61], [-9.03, 2.46, 38.6], [-6.58, 0.73, 36.41], [-9.02, 2.47, 35.34], [-6.88, 2.92, 33.88], [-8.73, 0.3, 33.94], [-6.62, 0.72, 32.41], [-9.1, 2.42, 31.55], [-1.7, -2.74, 50.85], [-4.14, -1.0, 49.8], [-2.01, -0.57, 48.3], [-3.84, -3.17, 48.31], [-1.7, -2.74, 46.81], [-4.14, -1.0, 45.81], [-1.7, -2.74, 43.62], [-4.14, -1.01, 42.6], [-2.0, -0.57, 41.11], [-3.84, -3.17, 41.11], [-1.7, -2.74, 39.61], [-4.14, -1.0, 38.6], [-1.7, -2.74, 36.41], [-4.14, -0.99, 35.34], [-1.97, -0.56, 33.9], [-3.81, -3.18, 33.95], [-1.71, -2.72, 32.39], [-4.23, -1.03, 31.71]], "relaxed_positions_A": [[-5.0, -4.22, 7.03], [-2.81, -3.1, 7.72], [-5.39, -6.72, 7.69], [-2.57, -0.82, 6.75], [-1.25, -4.41, 9.2], [-3.48, -0.09, 9.04], [-8.58, 3.53, 9.23], [-6.01, -0.78, 9.29], [-2.42, -0.84, 11.28], [-4.91, -6.91, 11.34], [-2.45, -3.48, 11.34], [-4.94, -4.35, 11.39], [-6.15, -0.91, 13.42], [-6.12, -3.46, 13.47], [-11.01, 0.0, 13.47], [-1.21, -4.29, 13.51], [-4.88, -4.29, 15.54], [-2.46, -3.46, 15.59], [-4.91, -6.92, 15.59], [-2.48, -0.91, 15.64], [-1.26, -4.37, 17.66], [-11.01, 0.0, 17.71], [-6.12, -3.46, 17.71], [-6.09, -0.83, 17.76], [-2.42, -0.83, 19.78], [-4.91, -6.92, 19.83], [-2.46, -3.46, 19.83], [-4.93, -4.37, 19.88], [-6.15, -0.91, 21.91], [-6.12, -3.46, 21.96], [-11.01, 0.0, 21.96], [-1.21, -4.29, 22.0], [-4.9, -4.27, 24.03], [-2.47, -3.47, 24.07], [-4.9, -6.91, 24.07], [-2.46, -0.91, 24.13], [-1.27, -4.44, 26.12], [-3.57, -0.16, 26.33], [-6.18, -3.44, 26.2], [-6.07, -0.81, 26.24], [-2.45, -0.75, 28.55], [-5.33, -6.7, 27.76], [-2.79, -3.1, 27.75], [-5.04, -4.26, 28.41], [-7.43, 2.7, 7.03], [-7.72, -10.03, 7.72], [-7.82, 0.21, 7.69], [-7.49, -7.74, 6.75], [-3.68, 2.52, 9.2], [-8.39, -7.01, 9.04], [-3.73, -10.32, 9.23], [-10.92, -7.7, 9.29], [-7.33, -7.77, 11.28], [-7.34, 0.01, 11.34], [-4.88, 3.44, 11.34], [-7.37, 2.58, 11.39], [-8.57, 6.02, 13.42], [-8.55, 3.46, 13.47], [-3.67, 0.0, 13.47], [-6.12, -11.21, 13.51], [-7.3, 2.64, 15.54], [-7.37, -10.39, 15.59], [-7.34, 0.0, 15.59], [-7.39, -7.83, 15.64], [-3.69, 2.56, 17.66], [-3.67, 0.0, 17.71], [-8.55, 3.46, 17.71], [-11.0, -7.75, 17.76], [-7.33, -7.75, 19.78], [-7.34, 0.0, 19.83], [-7.37, -10.39, 19.83], [-7.36, 2.56, 19.88], [-8.57, 6.02, 21.91], [-8.55, 3.46, 21.96], [-3.67, 0.0, 21.96], [-6.12, -11.21, 22.0], [-7.31, 2.64, 24.02], [-4.88, 3.45, 24.09], [-7.32, 0.01, 24.07], [-7.37, -7.82, 24.14], [-3.67, 2.44, 26.12], [-8.43, -7.01, 26.34], [-8.58, 3.45, 26.19], [-10.9, -7.77, 26.19], [-7.44, -7.72, 28.6], [-7.76, 0.23, 27.77], [-7.61, -10.1, 27.81], [-7.41, 2.66, 28.4], [-2.57, -11.15, 7.03], [-10.15, -3.1, 7.72], [-0.48, 0.21, 7.69], [-9.91, -0.82, 6.75], [-8.59, -4.41, 9.2], [-10.82, -0.09, 9.04], [-6.15, -3.4, 9.23], [-3.58, -7.7, 9.29], [-9.76, -0.84, 11.28], [-2.48, -13.84, 11.34], [-9.79, -3.48, 11.34], [-2.52, -11.27, 11.39], [-3.72, -7.83, 13.42], [-3.7, -10.39, 13.47], [-8.58, -6.92, 13.47], [-8.54, -4.29, 13.51], [-2.45, -11.21, 15.54], [-9.79, -3.46, 15.59], [0.0, 0.0, 15.59], [-9.81, -0.91, 15.64], [-8.6, -4.37, 17.66], [-8.58, -6.92, 17.71], [-3.7, -10.39, 17.71], [-3.66, -7.75, 17.76], [-9.76, -0.83, 19.78], [0.0, 0.0, 19.83], [-9.79, -3.46, 19.83], [-2.5, -11.29, 19.88], [-3.72, -7.83, 21.91], [-3.7, -10.39, 21.96], [-8.58, -6.92, 21.96], [-8.54, -4.29, 22.0], [-2.45, -11.21, 24.01], [-9.8, -3.47, 24.08], [-12.23, -6.92, 24.08], [-9.8, -0.9, 24.14], [-8.63, -4.42, 26.15], [-10.94, -0.11, 26.31], [-3.73, -10.39, 26.17], [-3.65, -7.75, 26.23], [-9.93, -0.68, 28.58], [-0.3, 0.17, 27.74], [-10.13, -3.05, 27.77], [-2.57, -11.24, 28.36], [-5.99, -3.59, 50.91], [-8.43, -1.86, 49.85], [-6.29, -1.43, 48.36], [-8.13, -4.03, 48.36], [-5.99, -3.59, 46.87], [-8.43, -1.86, 45.86], [-5.99, -3.59, 43.67], [-8.43, -1.86, 42.66], [-6.29, -1.43, 41.16], [-8.13, -4.03, 41.16], [-5.99, -3.59, 39.66], [-8.43, -1.86, 38.65], [-5.99, -3.59, 36.46], [-8.43, -1.86, 35.48], [-6.3, -1.42, 34.03], [-8.13, -4.03, 34.04], [-5.97, -3.6, 32.55], [-8.39, -1.92, 31.6], [-10.27, -4.46, 50.91], [-2.95, -9.65, 49.85], [-10.57, -2.3, 48.36], [-2.65, -11.82, 48.36], [-10.27, -4.46, 46.87], [-2.95, -9.65, 45.86], [-10.27, -4.46, 43.67], [-2.95, -9.65, 42.66], [-10.57, -2.29, 41.16], [-2.65, -11.82, 41.16], [-10.27, -4.46, 39.66], [-2.95, -9.65, 38.65], [-10.27, -4.46, 36.46], [-2.96, -9.65, 35.44], [-10.58, -2.29, 34.01], [-2.67, -11.84, 33.98], [-10.27, -4.44, 32.57], [-2.94, -9.61, 31.6], [-10.87, -0.13, 50.91], [-3.55, -5.32, 49.85], [-1.41, -4.89, 48.36], [-3.25, -7.49, 48.36], [-10.87, -0.13, 46.87], [-3.55, -5.32, 45.86], [-10.87, -0.13, 43.67], [-3.55, -5.32, 42.66], [-1.41, -4.89, 41.16], [-3.25, -7.49, 41.16], [-10.87, -0.13, 39.66], [-3.55, -5.32, 38.65], [-10.87, -0.13, 36.46], [-3.54, -5.33, 35.48], [-1.42, -4.88, 33.98], [-3.27, -7.47, 33.97], [-10.87, -0.14, 32.5], [-3.5, -5.32, 31.45], [-5.39, -7.92, 50.91], [-7.83, -6.19, 49.85], [-5.69, -5.76, 48.36], [-7.53, -8.36, 48.36], [-5.39, -7.92, 46.87], [-7.83, -6.19, 45.86], [-5.39, -7.92, 43.67], [-7.83, -6.19, 42.66], [-5.69, -5.76, 41.16], [-7.53, -8.35, 41.16], [-5.39, -7.92, 39.66], [-7.83, -6.19, 38.65], [-5.39, -7.92, 36.46], [-7.83, -6.2, 35.44], [-5.66, -5.78, 33.99], [-7.53, -8.39, 33.91], [-5.39, -7.9, 32.46], [-7.81, -6.05, 31.62], [-7.19, 5.06, 50.91], [-9.63, 6.8, 49.85], [-9.98, -6.63, 48.36], [-9.33, 4.63, 48.36], [-7.19, 5.06, 46.87], [-9.63, 6.79, 45.86], [-7.19, 5.06, 43.67], [-9.63, 6.79, 42.66], [-9.97, -6.62, 41.16], [-9.33, 4.63, 41.16], [-7.19, 5.06, 39.66], [-9.63, 6.79, 38.65], [-7.19, 5.06, 36.46], [-9.62, 6.79, 35.47], [-9.98, -6.66, 33.96], [-9.3, 4.65, 33.93], [-7.18, 5.06, 32.4], [-12.06, -7.01, 31.38], [-2.31, 1.6, 50.91], [-4.75, 3.33, 49.85], [-5.09, -10.09, 48.36], [-4.45, 1.17, 48.36], [-2.31, 1.6, 46.87], [-4.75, 3.33, 45.86], [-2.31, 1.6, 43.67], [-4.75, 3.33, 42.66], [-5.09, -10.08, 41.16], [-4.44, 1.17, 41.16], [-2.3, 1.6, 39.66], [-4.75, 3.33, 38.65], [-2.31, 1.6, 36.46], [-4.75, 3.34, 35.47], [-5.13, -10.09, 33.93], [-4.45, 1.21, 33.96], [-2.3, 1.59, 32.46], [-4.74, 3.22, 31.24], [-6.59, 0.74, 50.91], [-9.03, 2.47, 49.85], [-6.89, 2.9, 48.36], [-8.73, 0.3, 48.36], [-6.59, 0.73, 46.87], [-9.03, 2.47, 45.86], [-6.59, 0.73, 43.67], [-9.03, 2.47, 42.66], [-6.89, 2.9, 41.16], [-8.73, 0.3, 41.16], [-6.59, 0.74, 39.66], [-9.03, 2.47, 38.65], [-6.59, 0.73, 36.46], [-9.03, 2.48, 35.45], [-6.87, 2.93, 33.93], [-8.74, 0.31, 33.99], [-6.61, 0.72, 32.52], [-9.11, 2.41, 31.54], [-1.71, -2.73, 50.91], [-4.15, -1.0, 49.85], [-2.01, -0.57, 48.36], [-3.85, -3.16, 48.36], [-1.71, -2.73, 46.87], [-4.15, -1.0, 45.86], [-1.71, -2.73, 43.67], [-4.15, -1.0, 42.66], [-2.01, -0.56, 41.16], [-3.84, -3.16, 41.16], [-1.7, -2.73, 39.66], [-4.15, -1.0, 38.65], [-1.71, -2.73, 36.46], [-4.14, -0.99, 35.44], [-1.98, -0.55, 33.96], [-3.81, -3.18, 34.0], [-1.71, -2.72, 32.5], [-4.22, -1.04, 31.67]], "largest_force_eV_per_A": 0.042}, "run_times": ["structure search with the learned potential PET-MAD and D3 (276 atoms): 513 s on 16 vCPUs (AMD EPYC).", "r²SCAN+rVV10 potentials and edges of a bulk crystal in our DFT code, 2 runs (6 to 8 atoms): 5 to 8 s each on 16 vCPUs (AMD EPYC).", "HSE06 band edges of a bulk crystal in our DFT code, 2 runs (6 to 8 atoms): 6 to 24 s each on 16 vCPUs (AMD EPYC, Intel Xeon).", "r²SCAN+rVV10 relaxation of a slab in our DFT code, 3 runs (132 to 276 atoms): 59 to 2,775 s each on 16 vCPUs (AMD EPYC).", "r²SCAN+rVV10 single point of a slab in our DFT code, 3 runs (132 to 276 atoms): 52 to 751 s each on 16 vCPUs (AMD EPYC)."]}